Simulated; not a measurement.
{"material": "P4₂/ncm AuBr(001) on P-3m1 SrZn₂As₂(10-11)", "family": "junctions of semiconductors and insulators", "design": {"substrate": "SrZn2As2", "film": "AuBr", "fit": 1}, "method": "One abrupt interface between two stoichiometric slabs in vacuum, at 0 K, with the film strained to the substrate. Each crystal was relaxed beforehand in r²SCAN+rVV10 in VASP. The learned potential PET-MAD ranked its faces and endings, and with D3 chose the arrangement, and but for a ferromagnet set the film's thinning and inner displacements and each slab's far face, which DFT holds as they are. r²SCAN+rVV10 in our DFT code (PAW, 480 eV, dipole correction) relaxed up to 6 Å on each side of the interface, and the same atoms of each slab alone, for up to three pairs of endings. The values are those of the pair with the highest work of separation less what its two cuts cost in the potential. Band edges are those of the unstrained bulk crystals in HSE06, plus any spin–orbit shift from r²SCAN in VASP, lined up by the atoms' potentials in each slab's middle, and followed to the interface along any field there.", "check_against_measurements": {"summary": "The valence offsets were compared with published measurements on 103 pairs, whatever face was measured, and the conduction offsets on 40, many of them derived from measured gaps. They were 0.91 and 0.93 eV off (root mean square). Half of the valence offsets were within 0.38 eV, but 19 missed by over 1 eV, and the worst by 3.9 eV. Sorted afterwards, those with a face that is said to be made neutral by a partly filled plane, or with a warning of a field, did no better than predicting no change, and those with a gap of over 6 eV were about 1.2 eV off. The work and the dipole are unchecked. About a fifth of the library was added after this comparison: most of its magnets, ordered alloys and semimetals, every crystal of over 24 atoms, and those with Pr, Nd or a noble gas.", "properties": {"valence offset": {"bar": "missed, with a mean error in a change of 0.92 eV, against a bar of 0.35 and 1.76 for predicting no change", "least_change_taken_as_resolved": "0.95 eV"}, "conduction offset": {"bar": "missed, with a mean error in a change of 0.70 eV, against a bar of 0.35 and 1.42 for predicting no change", "least_change_taken_as_resolved": "0.95 eV"}}}, "warnings": ["Nothing tests whether the two crystals would react, or whether this interface could be grown. Other faces, endings or oxygen contents can give very different values."], "substrate": {"formula": "SrZn2As2", "space_group": "P-3m1", "lattice_lengths_A": [4.202, 4.202, 7.247], "face": "(10-11)", "cells_in_the_ending": 1, "outer_planes_before_relaxing": "Zn, SrAs at 0.9 Å, As at 1.2 Å, Zn at 1.9 Å", "hse06_gap_eV": 1.09, "spin_orbit_coupling_included": true, "bare_ionisation_energy_eV": 3.84, "bare_electron_affinity_eV": 2.75}, "film": {"formula": "AuBr", "space_group": "P4_2/ncm", "lattice_lengths_A": [4.184, 4.184, 12.564], "face": "(001)", "cells_in_the_ending": 1, "outer_planes_before_relaxing": "Br, Au₂ at 2.0 Å", "hse06_gap_eV": 2.5, "spin_orbit_coupling_included": true, "bare_ionisation_energy_eV": 5.82, "bare_electron_affinity_eV": 3.32}, "fit": "4 cells of AuBr(001) on 2 of SrZn₂As₂(10-11), with [100] along [1-210], in 68.2 Å² and 118 atoms; the film is strained by +0.4% and −3.1% in the plane and +1.7% along its normal", "values": {"valence_offset_eV": -1.99, "conduction_offset_eV": -0.57, "work_of_separation_J_per_m2": 0.3, "shortest_distance_across_A": 3.14, "interface_dipole_eV": -0.0, "alignment": "staggered (type II), with the lower conduction edge in AuBr and the higher valence edge in SrZn₂As₂"}, "standard_errors": {}, "definitions": {"valence_offset_eV": "The film's valence edge less the substrate's.", "conduction_offset_eV": "The film's conduction edge less the substrate's.", "work_of_separation_J_per_m2": "The energy to part the interface into two relaxed slabs, with the film still strained.", "shortest_distance_across_A": "The shortest distance between an atom of the substrate and one of the film.", "interface_dipole_eV": "How far joining raises the film's levels against the substrate's, from where a common vacuum level puts them."}, "search": ["the learned potential PET-MAD, with D3's dispersion, relaxed 32 placings, and has a work of separation of 0.44 J/m² for this one", "SrZn₂As₂ ends, before relaxing and in one cell of its face, in Zn, SrAs at 0.9 Å, As at 1.2 Å, Zn at 1.9 Å", "AuBr ends, before relaxing and in one cell of its face, in Br, Au₂ at 2.0 Å"], "other_endings": [], "bonding": "shortest distance across 3.14 Å (Br–Zn, the film's atom first); contacts within 1.17 times their covalent radii and 0.7 Å of both atoms' shortest: Br–Sr 2.9 per nm² at 3.35–3.37 Å", "structure": {"cell_A": [[4.202, 0.0, 0.0], [0.0, 16.219, 0.0], [0.0, 0.0, 53.76]], "symbols": "Zn As Sr As Zn Zn As Sr As Zn Zn As Sr As Zn Zn As Sr As Zn Zn As Sr As Zn Zn As Sr As Zn Zn As Sr As Zn Zn As Sr As Zn Zn As Sr As Zn Zn As Sr As Zn Zn As Sr As Zn Zn As Sr As Zn Zn As Sr As Zn Zn As Sr As Zn Br Au Au Br Br Au Au Br Br Au Au Br Br Au Au Br Br Au Au Br Br Au Au Br Br Au Au Br Br Au Au Br Br Au Au Br Br Au Au Br Br Au Au Br Br Au Au Br", "substrate_atoms": 70, "positions_from_the_learned_potential_A": [[4.2, 2.88, 6.92], [2.1, 4.11, 7.08], [4.19, 6.38, 7.26], [4.19, 0.54, 7.46], [2.1, 1.65, 8.38], [2.1, 4.52, 9.6], [4.2, 5.74, 10.34], [2.1, 8.04, 10.57], [2.1, 2.23, 10.8], [0.0, 3.44, 11.52], [4.2, 6.19, 12.85], [2.1, 7.38, 13.61], [2.1, 1.58, 13.81], [4.2, 3.88, 14.01], [2.1, 5.07, 14.77], [2.1, 7.83, 16.1], [2.1, 0.91, 16.86], [0.0, 3.21, 17.06], [2.1, 5.51, 17.26], [0.0, 6.7, 18.02], [2.1, 1.35, 19.35], [0.0, 2.54, 20.11], [2.1, 4.84, 20.31], [4.2, 7.15, 20.51], [0.0, 0.23, 21.27], [4.2, 2.98, 22.6], [2.1, 4.2, 23.29], [0.0, 6.5, 23.57], [4.18, 0.68, 23.78], [2.08, 1.9, 24.5], [2.1, 4.71, 25.74], [0.0, 5.86, 26.61], [4.2, 16.21, 27.04], [2.08, 2.31, 26.97], [4.18, 3.53, 27.27], [2.1, 10.99, 6.92], [4.2, 12.22, 7.08], [2.09, 14.49, 7.26], [2.09, 8.65, 7.46], [4.2, 9.76, 8.38], [0.0, 12.63, 9.6], [2.1, 13.84, 10.34], [4.2, 16.14, 10.57], [4.2, 10.34, 10.8], [2.1, 11.54, 11.52], [2.1, 14.3, 12.85], [0.0, 15.49, 13.61], [0.0, 9.69, 13.81], [2.1, 11.99, 14.01], [0.0, 13.18, 14.77], [4.2, 15.94, 16.1], [0.0, 9.02, 16.86], [2.1, 11.32, 17.06], [4.2, 13.62, 17.26], [2.1, 14.81, 18.02], [4.2, 9.46, 19.35], [2.1, 10.65, 20.11], [-0.0, 12.95, 20.31], [2.1, 15.26, 20.51], [2.1, 8.33, 21.27], [2.1, 11.09, 22.6], [4.2, 12.31, 23.29], [2.09, 14.62, 23.57], [2.11, 8.79, 23.78], [0.02, 10.0, 24.5], [0.0, 12.83, 25.74], [2.1, 13.97, 26.61], [2.09, 8.1, 27.05], [0.02, 10.42, 26.96], [2.12, 11.64, 27.23], [1.14, 14.3, 46.84], [2.19, 15.31, 44.82], [0.09, 13.29, 44.82], [3.24, 0.12, 42.81], [1.14, 14.3, 40.47], [0.09, 15.32, 38.47], [2.2, 13.29, 38.46], [3.24, 0.11, 36.45], [1.15, 14.31, 34.17], [2.19, 15.3, 32.15], [0.08, 13.29, 32.16], [3.16, 0.14, 30.06], [1.14, 10.25, 46.84], [2.19, 11.26, 44.82], [0.09, 9.23, 44.82], [3.24, 12.28, 42.81], [1.14, 10.25, 40.47], [0.09, 11.27, 38.47], [2.2, 9.24, 38.46], [3.24, 12.27, 36.45], [1.13, 10.24, 34.14], [2.18, 11.26, 32.13], [0.08, 9.24, 32.12], [3.22, 12.3, 30.12], [1.14, 6.19, 46.84], [2.19, 7.2, 44.82], [0.09, 5.18, 44.82], [3.24, 8.22, 42.81], [1.14, 6.19, 40.47], [0.09, 7.21, 38.47], [2.2, 5.18, 38.46], [3.24, 8.22, 36.45], [1.15, 6.2, 34.11], [2.2, 7.21, 32.1], [0.1, 5.18, 32.1], [3.3, 8.17, 30.03], [1.14, 2.14, 46.84], [2.19, 3.15, 44.82], [0.09, 1.12, 44.82], [3.24, 4.17, 42.81], [1.14, 2.14, 40.47], [0.09, 3.16, 38.47], [2.2, 1.13, 38.46], [3.24, 4.16, 36.45], [1.15, 2.13, 34.1], [2.2, 3.14, 32.1], [0.08, 1.11, 32.1], [3.22, 4.21, 30.07]], "relaxed_positions_A": [[4.2, 2.88, 6.92], [2.1, 4.11, 7.08], [4.19, 6.38, 7.26], [4.19, 0.54, 7.46], [2.1, 1.65, 8.38], [2.1, 4.52, 9.6], [4.2, 5.74, 10.34], [2.1, 8.04, 10.57], [2.1, 2.23, 10.8], [0.0, 3.44, 11.52], [4.2, 6.19, 12.85], [2.1, 7.38, 13.61], [2.1, 1.58, 13.81], [4.2, 3.88, 14.01], [2.1, 5.07, 14.77], [2.1, 7.83, 16.1], [2.1, 0.91, 16.86], [0.0, 3.21, 17.06], [2.1, 5.51, 17.26], [0.0, 6.7, 18.02], [2.1, 1.35, 19.35], [0.0, 2.54, 20.11], [2.1, 4.84, 20.31], [4.2, 7.15, 20.51], [0.0, 0.23, 21.27], [4.2, 2.98, 22.6], [2.1, 4.17, 23.33], [0.0, 6.49, 23.56], [4.2, 0.68, 23.78], [2.1, 1.87, 24.53], [2.1, 4.78, 25.76], [0.0, 5.87, 26.67], [4.21, 16.25, 26.9], [2.1, 2.3, 27.02], [4.21, 3.51, 27.19], [2.1, 10.99, 6.92], [4.2, 12.22, 7.08], [2.09, 14.49, 7.26], [2.09, 8.65, 7.46], [4.2, 9.76, 8.38], [0.0, 12.63, 9.6], [2.1, 13.84, 10.34], [4.2, 16.14, 10.57], [4.2, 10.34, 10.8], [2.1, 11.54, 11.52], [2.1, 14.3, 12.85], [0.0, 15.49, 13.61], [0.0, 9.69, 13.81], [2.1, 11.99, 14.01], [0.0, 13.18, 14.77], [4.2, 15.94, 16.1], [0.0, 9.02, 16.86], [2.1, 11.32, 17.06], [4.2, 13.62, 17.26], [2.1, 14.81, 18.02], [4.2, 9.46, 19.35], [2.1, 10.65, 20.11], [0.0, 12.95, 20.31], [2.1, 15.26, 20.51], [2.1, 8.33, 21.27], [2.1, 11.09, 22.6], [4.2, 12.28, 23.33], [2.1, 14.6, 23.56], [2.1, 8.79, 23.78], [0.0, 9.97, 24.53], [-0.0, 12.9, 25.75], [2.1, 13.98, 26.67], [2.09, 8.15, 26.9], [-0.0, 10.41, 27.02], [2.09, 11.63, 27.17], [1.15, 14.31, 46.85], [2.19, 15.32, 44.83], [0.1, 13.3, 44.83], [3.25, 0.12, 42.82], [1.15, 14.31, 40.48], [0.1, 15.33, 38.48], [2.2, 13.3, 38.47], [3.25, 0.11, 36.47], [1.16, 14.32, 34.17], [2.2, 15.31, 32.14], [0.09, 13.3, 32.17], [3.12, 0.17, 30.06], [1.15, 10.25, 46.85], [2.19, 11.26, 44.83], [0.1, 9.24, 44.83], [3.25, 12.29, 42.82], [1.15, 10.26, 40.48], [0.1, 11.27, 38.48], [2.2, 9.24, 38.47], [3.25, 12.28, 36.47], [1.14, 10.24, 34.13], [2.2, 11.28, 32.14], [0.09, 9.25, 32.11], [3.26, 12.3, 30.14], [1.15, 6.2, 46.85], [2.19, 7.21, 44.83], [0.1, 5.19, 44.83], [3.25, 8.23, 42.82], [1.15, 6.2, 40.48], [0.1, 7.22, 38.48], [2.2, 5.19, 38.47], [3.25, 8.22, 36.47], [1.15, 6.21, 34.1], [2.21, 7.23, 32.08], [0.09, 5.19, 32.09], [3.3, 8.21, 30.05], [1.15, 2.15, 46.85], [2.19, 3.16, 44.83], [0.1, 1.13, 44.83], [3.25, 4.18, 42.82], [1.15, 2.15, 40.48], [0.1, 3.16, 38.48], [2.2, 1.14, 38.47], [3.25, 4.17, 36.47], [1.15, 2.12, 34.09], [2.19, 3.16, 32.08], [0.07, 1.11, 32.09], [3.2, 4.22, 30.07]], "largest_force_eV_per_A": 0.009}, "run_times": ["structure search with the learned potential PET-MAD and D3 (118 atoms): 151 s on 16 vCPUs (AMD EPYC).", "r²SCAN+rVV10 potentials and edges of a bulk crystal in our DFT code, 2 runs (5 to 8 atoms): 5 s each on 16 vCPUs (AMD EPYC).", "HSE06 band edges of a bulk crystal in our DFT code, 2 runs (5 to 8 atoms): 7 to 9 s each on 16 vCPUs (AMD EPYC).", "r²SCAN+rVV10 relaxation of a slab in our DFT code, 3 runs (48 to 118 atoms): 23 to 510 s each on 16 vCPUs (AMD EPYC, Intel Xeon).", "r²SCAN+rVV10 single point of a slab in our DFT code, 3 runs (48 to 118 atoms): 19 to 266 s each on 16 vCPUs (AMD EPYC)."]}